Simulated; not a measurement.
{"property": "segregation of a dopant, solute or vacancy to a planar fault", "host": "MoSi2", "host_structure": "C11b", "fault": "stacking fault on (1 1 0), with a shift of 1/4[1 -1 1]", "guest": "V on a site of Mo", "series": ["Guests on sites of Mo at the stacking fault on (1 1 0), with a shift of 1/4[1 -1 1] in C11b MoSi2"], "definition": "A segregation energy is that of the cell with the guest at a site, less that with it at the reference, 12.4 Å from the fault's middle. A negative one means that the fault binds the guest.", "method": "r²SCAN, with plane waves and PAW, in a fixed periodic cell of 132 sites, in which the faults lie 25 Å apart and the guest 9.0 Å from its images. The learned potential PET-MAD, which knows no charge, relaxed 15 starts, with the guest or its neighbours pushed off each site. r²SCAN relaxed every atom, from each ideal site, keeping each start's symmetry. The plane waves faded out smoothly about a cutoff of 450 eV, with Gaussian smearing of 0.2 eV, and energies are taken to zero width. It was relaxed on 3×3×1 k-points, and its energy is on 8×8×2. The DFT code's search for lower electronic states ran on each final structure, on the coarser mesh, and included magnetic ones. PBEsol and RPBE repeated the main sites as single points on r²SCAN's structures, at 360 and 360 eV. The structures were scaled by 0.998 for PBEsol and 1.010 for RPBE, which brings the pure host to that functional's own volume. There is no spin–orbit coupling, and no vibration or temperature. Neighbours are listed out to 3.14 Å, or to 1.22 times the nearest one's distance if that is more.", "known_errors": "These segregation energies haven't been checked against measurements. Wider or longer cells, or denser k-meshes, moved the energies of ten substitutional solutes in nonmagnetic elemental metals by 0.005 eV (5%) on average, and at most by 0.02. Larger cells weren't tried in compounds. A search with three times the starts and no symmetry changed one of 13 cases drawn at random, none of them an interstitial, by over 0.01 eV. That was Ni in TiN, by 0.06, which can leave its site in several directions. A metal's expansion is an estimate, corrected by the finer mesh's stress and a guessed stiffness, and can differ by 0.05 Å from its relaxed structure's.", "segregation_energy_on_the_site_nearest_the_fault's_middle_eV": {"r2SCAN": -0.12, "PBEsol": -0.121, "RPBE": -0.111}, "agreement": "The methods agree on the sign. They span 0.01, or 9% of their mean size.", "sites": [{"height_ang": -1.1, "segregation_energy_eV": {"r2SCAN": -0.12, "PBEsol": -0.121, "RPBE": -0.111}, "r2SCAN": {"without_the_guest": {"neighbours_ang": "2 Si at 2.573, 4 Si at 2.595, 2 Si at 2.606, 2 Si at 2.630", "bader_charge_e": 0.14}, "neighbours_ang": "2 Si at 2.527, 2 Si at 2.548, 2 Si at 2.559, 2 Si at 2.569, 2 Si at 2.597", "move_off_the_site_ang": 0.0, "bader_charge_e": 0.85, "segregation_on_the_coarser_mesh_eV": -0.126}}, {"height_ang": -3.35, "segregation_energy_eV": {"r2SCAN": -0.064, "PBEsol": -0.063, "RPBE": -0.064}, "r2SCAN": {"without_the_guest": {"neighbours_ang": "2 Si at 2.596, 2 Si at 2.601, 2 Si at 2.607, 2 Si at 2.612, 2 Si at 2.623", "bader_charge_e": 0.16}, "neighbours_ang": "2 Si at 2.553, 4 Si at 2.566, 2 Si at 2.569, 2 Si at 2.590", "move_off_the_site_ang": 0.0, "bader_charge_e": 0.84, "segregation_on_the_coarser_mesh_eV": -0.069}}, {"height_ang": -5.61, "segregation_energy_eV": {"r2SCAN": -0.024}, "r2SCAN": {"without_the_guest": {"neighbours_ang": "2 Si at 2.597, 4 Si at 2.603, 2 Si at 2.609, 2 Si at 2.624", "bader_charge_e": 0.16}, "neighbours_ang": "2 Si at 2.552, 6 Si at 2.565, 2 Si at 2.590", "move_off_the_site_ang": 0.0, "bader_charge_e": 0.84, "segregation_on_the_coarser_mesh_eV": -0.027}}, {"height_ang": -10.15, "segregation_energy_eV": {"r2SCAN": -0.001}, "r2SCAN": {"without_the_guest": {"neighbours_ang": "8 Si at 2.604, 2 Si at 2.622", "bader_charge_e": 0.16}, "neighbours_ang": "4 Si at 2.558, 4 Si at 2.566, 2 Si at 2.587", "move_off_the_site_ang": 0.0, "bader_charge_e": 0.83, "segregation_on_the_coarser_mesh_eV": 0.0}}, {"height_ang": -12.41, "role": "the reference", "stands_at_eV": 0.0, "r2SCAN": {"without_the_guest": {"neighbours_ang": "8 Si at 2.604, 2 Si at 2.622", "bader_charge_e": 0.16}, "neighbours_ang": "4 Si at 2.559, 4 Si at 2.566, 2 Si at 2.587", "move_off_the_site_ang": 0.0, "bader_charge_e": 0.83}}], "relaxation_volume_at_the_reference_from_the_cell's_pressure_r2SCAN_ang3": -2.4, "clean_fault_r2SCAN": {"energy_mJ_per_m2": 323, "expansion_along_the_normal_ang": -0.08, "volume_for_each_site_ang3": 13.32}, "perfect_crystal_r2SCAN": {"space_group": "I4/mmm (139)", "unstrained_cell_to_which_the_indices_refer": {"a_ang": 3.202, "b_ang": 3.202, "c_ang": 7.818, "alpha": 90.0, "beta": 90.0, "gamma": 90.0}, "bulk_modulus_at_fixed_shape_and_sites_GPa": 222}, "structures_r2SCAN": {"about": "The atoms are those nearest the guest, in Å from it, with z along the fault's normal.", "cell_ang": [[9.035, 0.0, 0.0], [4.496, 7.837, 0.0], [-2.259, 0.0, 24.824]], "at_a_height_of_-1.1_ang": ["V 0.000 0.000 0.000", "Si 0.016 -1.299 2.168", "Si -0.017 1.300 2.167", "Si 1.097 0.640 -2.209", "Si -1.098 -0.641 -2.209", "Si -2.205 -1.299 -0.003", "Si 2.205 1.298 -0.004", "Si 0.013 2.568 -0.004", "Si -0.013 -2.569 -0.005", "Si -2.251 1.296 -0.004", "Si 2.250 -1.297 -0.004", "Mo 2.260 0.001 2.212", "Mo -2.262 0.000 2.212", "Mo -1.137 1.960 -2.248", "Mo 1.136 -1.961 -2.248", "Si 2.249 -2.604 2.204", "Si -2.250 2.605 2.204", "Si 2.269 2.604 2.206", "Si -2.271 -2.603 2.206", "Si -1.135 -3.272 -2.250", "Si 1.134 3.271 -2.250", "Si -3.407 0.648 -2.247", "Si 3.406 -0.649 -2.247", "Mo 3.383 1.960 -2.243", "Mo -3.383 -1.961 -2.243", "Mo 0.000 0.000 -4.509", "Mo 2.248 3.918 -0.003", "Mo -4.517 0.000 0.002", "Si -1.145 0.650 4.448", "Si 1.144 -0.649 4.448"], "at_the_reference": ["V 0.000 0.000 0.000", "Si -1.100 -0.637 2.221", "Si -1.100 -0.637 -2.221", "Si 1.100 0.637 2.221", "Si 1.100 0.637 -2.221", "Si -0.015 2.566 0.000", "Si -2.218 1.290 0.000", "Si 2.218 -1.290 0.000", "Si 0.015 -2.566 0.000", "Si -2.239 -1.297 0.000", "Si 2.239 1.297 0.000", "Mo -1.138 1.965 2.272", "Mo -1.138 1.965 -2.272", "Mo 1.138 -1.965 2.272", "Mo 1.138 -1.965 -2.272", "Si -3.403 0.649 2.259", "Si 1.131 3.274 2.259", "Si -3.403 0.649 -2.259", "Si 1.131 3.274 -2.259", "Si -1.131 -3.274 2.259", "Si 3.403 -0.649 2.259", "Si -1.131 -3.274 -2.259", "Si 3.403 -0.649 -2.259", "Mo -3.381 -1.958 2.266", "Mo -3.381 -1.958 -2.266", "Mo 2.248 3.918 0.000", "Mo 3.381 1.958 2.266", "Mo 3.381 1.958 -2.266", "Mo 4.517 0.000 0.000", "Mo 0.000 0.000 -4.530"]}, "run_times": ["r²SCAN relaxation of the perfect crystal, in the DFT code (3 atoms): 56 s on 8 vCPUs (AMD EPYC).", "a search of a boundary's structures on the learned potential PET-MAD (33 atoms): 34 s on 16 vCPUs (Intel Xeon).", "r²SCAN relaxation of a fault, with single points of it and of the perfect crystal, in the DFT code (33 atoms): 749 s on 16 vCPUs (AMD EPYC).", "a search of a guest's sites and forms on the learned potential PET-MAD (132 atoms): 42 s on 16 vCPUs (AMD EPYC).", "r²SCAN runs of the wide cell without a guest, in the DFT code, 2 runs (132 atoms): 172 to 306 s each on 16 vCPUs (AMD EPYC).", "r²SCAN relaxation and single point of a guest at one site, in the DFT code (132 atoms): 2,046 s on 32 vCPUs (Intel Xeon).", "r²SCAN relaxation and single point of a guest at one site, in the DFT code, 5 runs (132 atoms): 821 to 2,345 s each on 16 vCPUs (AMD EPYC, AMD EPYC 9755, Intel Xeon).", "PBEsol search for the perfect crystal's volume, in the DFT code (3 atoms): 12 s on 8 vCPUs (AMD EPYC).", "PBEsol single points on r²SCAN's structures, in the DFT code, 3 runs (132 atoms): 369 to 719 s each on 16 vCPUs (AMD EPYC, AMD EPYC 9755, Intel Xeon 6975P-C).", "RPBE search for the perfect crystal's volume, in the DFT code (3 atoms): 15 s on 8 vCPUs (AMD EPYC).", "RPBE single points on r²SCAN's structures, in the DFT code, 3 runs (132 atoms): 475 to 558 s each on 16 vCPUs (AMD EPYC 9755, Intel Xeon 6975P-C)."]}